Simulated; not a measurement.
{"material": "Pnma GdGaO₃(100) on P6₃/mmc LiO(11-20)", "family": "junctions of semiconductors and insulators", "design": {"substrate": "LiO", "film": "GdGaO3", "fit": 1}, "method": "One abrupt interface between two stoichiometric slabs in vacuum, at 0 K, with the film strained to the substrate. Indices are on the axes of each space group's standard setting. Each crystal was relaxed beforehand in r²SCAN+rVV10 in VASP. The learned potential PET-MAD ranked its faces and endings, and with D3 chose the arrangement, and but for magnetic metals and some other magnets set the film's thinning and inner displacements and each slab's far face, which DFT holds as they are. r²SCAN+rVV10 in our DFT code (PAW, 480 eV, dipole correction) relaxed up to 6 Å on each side of the interface, and the same atoms of each slab alone, for up to three pairs of endings. The values are those of the pair with the highest work of separation less the cost of its two cuts, which is the potential's less what the bare slabs gain in DFT. Band edges are those of the unstrained bulk crystals in HSE06, plus any spin–orbit shift from r²SCAN in VASP, lined up by the atoms' potentials in each slab's middle, and followed to the interface along any field there.", "check_against_measurements": {"summary": "The valence offsets were compared with published measurements on 103 pairs, whatever face was measured, and the conduction offsets on 40, many of them derived from measured gaps. They were 0.91 and 0.93 eV off (root mean square). Half of the valence offsets were within 0.38 eV, but 19 missed by over 1 eV, and the worst by 3.9 eV. Sorted afterwards, those with a face that is said to be made neutral by a partly filled plane, or with a warning of a field, did no better than predicting no change, and those with a gap of over 6 eV were about 1.2 eV off. The work and the dipole are unchecked. About a fifth of the library was added after this comparison: most of its magnets, ordered alloys and semimetals, every crystal of over 24 atoms, and those with Pr, Nd or a noble gas.", "properties": {"valence offset": {"bar": "missed, with a mean error in a change of 0.92 eV, against a bar of 0.35 and 1.76 for predicting no change", "least_change_taken_as_resolved": "0.95 eV"}, "conduction offset": {"bar": "missed, with a mean error in a change of 0.70 eV, against a bar of 0.35 and 1.42 for predicting no change", "least_change_taken_as_resolved": "0.95 eV"}}}, "known_limit": "Where our DFT code holds a lanthanide's 4f shell in the core, it uses pslibrary's PAW files with an added f projector. That projector was set by agreement with VASP, so a repeat in VASP isn't wholly independent.", "warnings": ["The 4f electrons of Gd are held in the core, as for a trivalent atom, by pslibrary's PAW files with an added f projector that was set by agreement with VASP.", "Nothing tests how far the two crystals would react in time, or whether this interface could be grown. Other faces, endings or oxygen contents can give very different values."], "substrate": {"formula": "LiO", "space_group": "P6_3/mmc", "lattice_lengths_A": [3.1, 3.1, 7.562], "face": "(11-20)", "cells_in_the_ending": 1, "outer_planes_before_relaxing": "Li₄O₄, Li₄O₄ at 1.6 Å", "on_the_relaxed_bare_face": "each element's outermost atom lies at a depth of 0.0 Å for Li and 0.1 Å for O", "hse06_gap_eV": 4.36, "r2scan_rvv10_gap_without_spin_orbit_coupling_eV": 2.72, "spin_orbit_coupling_included": false, "bare_ionisation_energy_eV": 6.09, "bare_electron_affinity_eV": 1.73}, "film": {"formula": "GdGaO3", "space_group": "Pnma", "lattice_lengths_A": [5.528, 7.578, 5.285], "face": "(100)", "cells_in_the_ending": 1, "outer_planes_before_relaxing": "O₂, GdO at 0.8 Å, Ga₂O at 1.2 Å, Gd at 1.5 Å", "on_the_relaxed_bare_face": "each element's outermost atom lies at a depth of 0.0 Å for O, 0.7 Å for Gd and 1.0 Å for Ga", "note": "The lattice lengths are the unstrained crystal's, and the bare levels the strained film's.", "hse06_gap_eV": 5.82, "r2scan_rvv10_gap_without_spin_orbit_coupling_eV": 4.77, "spin_orbit_coupling_included": true, "bare_ionisation_energy_eV": 7.91, "bare_electron_affinity_eV": 2.08}, "fit": "1 cell of GdGaO₃(100) on 1 of LiO(11-20), with [001] along [1-100], in 40.6 Å² and 158 atoms; the film is strained by +1.6% and −0.2% in the plane and −0.5% along its normal", "values": {"valence_offset_eV": -0.76, "conduction_offset_eV": 0.7, "work_of_separation_J_per_m2": 1.55, "shortest_distance_across_A": 1.81, "interface_dipole_eV": 1.06, "alignment": "straddling (type I), with the lower conduction edge in LiO and the higher valence edge in LiO"}, "standard_errors": {}, "definitions": {"valence_offset_eV": "The film's valence edge less the substrate's.", "conduction_offset_eV": "The film's conduction edge less the substrate's.", "work_of_separation_J_per_m2": "The energy to part the interface into two relaxed slabs, with the film still strained.", "shortest_distance_across_A": "The shortest distance between an atom of the substrate and one of the film.", "interface_dipole_eV": "How far joining raises the film's levels against the substrate's, from where a common vacuum level puts them."}, "search": ["the learned potential PET-MAD, with D3's dispersion, relaxed 32 placings, and has a work of separation of 1.69 J/m² for this one", "LiO ends, before relaxing and in one cell of its face, in Li₄O₄, Li₄O₄ at 1.6 Å", "GdGaO₃ ends, before relaxing and in one cell of its face, in O₂, GdO at 0.8 Å, Ga₂O at 1.2 Å, Gd at 1.5 Å", "the potential has no spin, and was given Y in place of Gd"], "other_endings": [], "bonding": "shortest distance across 1.81 Å (O–Li, the film's atom first); contacts within 1.17 times their covalent radii and 0.7 Å of both atoms' shortest: O–Li 9.8 per nm² at 1.81–2.11 Å, Ga–O 2.5 per nm² at 2.15 Å, Gd–O 4.9 per nm² at 2.24–2.51 Å, Ga–Li 2.5 per nm² at 2.73 Å", "structure": {"cell_A": [[5.37, 0.0, 0.0], [0.0, 7.562, 0.0], [0.0, 0.0, 50.4]], "symbols": "Li Li Li Li O O O O Li Li Li Li O O O O Li Li Li Li O O O O Li Li Li Li O O O O Li Li Li Li O O O O Li Li Li Li O O O O Li Li Li Li O O O O Li Li Li Li O O O O Li Li Li Li O O O O Li Li Li Li O O O O Li Li Li Li O O O O O O Gd O Ga Ga O Gd O O O O Gd O Ga Ga O Gd O O O O Gd O Ga Ga O Gd O O O O Gd O Ga Ga O Gd O O O O Gd O Ga Ga O Gd O O O O Gd O Ga Ga O Gd O O O O Gd O Ga Ga O Gd O O", "substrate_atoms": 88, "positions_from_the_learned_potential_A": [[5.37, 0.0, 7.81], [0.0, 3.78, 7.81], [3.24, 1.89, 7.6], [2.14, 5.67, 7.6], [3.8, 4.91, 7.65], [1.58, 2.65, 7.65], [1.58, 1.13, 7.65], [3.8, 6.43, 7.65], [2.68, 0.0, 9.12], [2.69, 3.78, 9.12], [0.82, 1.89, 9.19], [4.56, 5.67, 9.19], [1.01, 4.91, 9.09], [4.37, 2.65, 9.09], [4.36, 1.13, 9.09], [1.01, 6.43, 9.09], [5.37, 0.0, 10.75], [5.37, 3.78, 10.75], [3.54, 1.89, 10.69], [1.83, 5.67, 10.69], [3.62, 4.91, 10.71], [1.76, 2.66, 10.71], [1.76, 1.13, 10.71], [3.62, 6.44, 10.71], [2.69, 0.0, 12.24], [2.69, 3.78, 12.24], [0.9, 1.89, 12.24], [4.48, 5.67, 12.24], [0.9, 4.9, 12.24], [4.48, 2.66, 12.24], [4.48, 1.12, 12.24], [0.9, 6.44, 12.24], [5.37, 0.0, 13.79], [5.37, 3.78, 13.79], [3.58, 1.89, 13.79], [1.79, 5.67, 13.79], [3.58, 4.9, 13.79], [1.79, 2.66, 13.79], [1.79, 1.12, 13.79], [3.58, 6.44, 13.79], [2.69, 0.0, 15.34], [2.69, 3.78, 15.34], [0.9, 1.89, 15.34], [4.48, 5.67, 15.34], [0.9, 4.9, 15.34], [4.48, 2.66, 15.34], [4.48, 1.12, 15.34], [0.9, 6.44, 15.34], [5.37, 0.0, 16.89], [5.37, 3.78, 16.89], [3.58, 1.89, 16.89], [1.79, 5.67, 16.89], [3.58, 4.9, 16.89], [1.79, 2.66, 16.89], [1.79, 1.12, 16.89], [3.58, 6.44, 16.89], [2.69, 0.0, 18.44], [2.69, 3.78, 18.44], [0.9, 1.89, 18.44], [4.48, 5.67, 18.44], [0.9, 4.9, 18.44], [4.48, 2.66, 18.44], [4.48, 1.12, 18.44], [0.9, 6.44, 18.44], [0.01, 0.05, 19.96], [0.02, 3.76, 19.94], [3.57, 1.88, 20.02], [1.79, 5.69, 19.97], [3.56, 4.9, 19.95], [1.77, 2.66, 20.0], [1.79, 1.13, 20.02], [3.56, 6.44, 19.9], [2.67, 7.54, 21.63], [2.66, 3.77, 21.55], [0.91, 1.85, 21.6], [4.49, 5.72, 21.33], [0.88, 4.95, 21.48], [4.46, 2.64, 21.6], [4.51, 1.11, 21.56], [0.87, 6.47, 21.54], [5.12, 7.34, 22.95], [5.26, 4.04, 22.82], [3.74, 2.03, 23.29], [1.77, 5.57, 23.14], [3.46, 4.8, 23.12], [1.76, 2.75, 23.03], [2.04, 1.29, 23.25], [3.56, 6.26, 22.79], [1.91, 0.84, 42.79], [1.91, 4.33, 42.8], [1.17, 6.36, 42.13], [4.25, 2.58, 42.21], [3.55, 4.34, 41.85], [3.55, 0.82, 41.85], [3.35, 6.36, 41.83], [1.02, 2.58, 41.73], [5.26, 0.3, 40.88], [5.26, 4.86, 40.88], [2.66, 1.08, 40.18], [2.65, 4.08, 40.19], [3.83, 6.36, 39.56], [0.42, 2.58, 39.43], [0.99, 4.44, 39.22], [0.99, 0.72, 39.22], [1.55, 6.36, 39.1], [3.61, 2.58, 38.82], [4.78, 0.27, 38.08], [4.78, 4.89, 38.08], [2.07, 1.12, 37.58], [2.07, 4.04, 37.58], [0.9, 6.36, 36.79], [4.23, 2.58, 36.63], [3.67, 4.47, 36.46], [3.67, 0.69, 36.46], [3.11, 6.36, 36.29], [1.08, 2.58, 36.12], [5.27, 0.26, 35.33], [5.27, 4.9, 35.33], [2.59, 1.12, 34.83], [2.58, 4.04, 34.83], [3.76, 6.36, 34.04], [0.43, 2.58, 33.87], [0.99, 4.47, 33.71], [0.99, 0.69, 33.71], [1.55, 6.36, 33.54], [3.58, 2.58, 33.37], [4.76, 0.26, 32.58], [4.76, 4.9, 32.58], [2.07, 1.12, 32.07], [2.07, 4.04, 32.08], [0.9, 6.36, 31.29], [4.23, 2.58, 31.12], [3.67, 4.47, 30.95], [3.67, 0.69, 30.95], [3.11, 6.36, 30.78], [1.08, 2.58, 30.62], [5.27, 0.26, 29.83], [5.27, 4.9, 29.83], [2.59, 1.16, 29.3], [2.6, 4.06, 29.32], [3.76, 6.32, 28.56], [0.38, 2.57, 28.39], [0.97, 4.44, 28.19], [0.98, 0.71, 28.28], [1.55, 6.39, 28.09], [3.53, 2.68, 27.75], [4.74, 0.32, 27.22], [4.74, 4.87, 27.1], [2.14, 1.08, 26.49], [2.02, 3.98, 26.62], [0.94, 6.39, 25.93], [4.07, 2.76, 25.23], [3.96, 4.66, 25.17], [3.73, 0.47, 25.6], [3.07, 6.29, 25.42], [1.05, 2.54, 25.13], [5.27, 0.48, 24.62], [0.4, 4.84, 24.46]], "relaxed_positions_A": [[5.37, 0.0, 7.81], [0.0, 3.78, 7.81], [3.24, 1.89, 7.6], [2.14, 5.67, 7.6], [3.8, 4.91, 7.65], [1.58, 2.65, 7.65], [1.58, 1.13, 7.65], [3.8, 6.43, 7.65], [2.68, 0.0, 9.12], [2.69, 3.78, 9.12], [0.82, 1.89, 9.19], [4.56, 5.67, 9.19], [1.01, 4.91, 9.09], [4.37, 2.65, 9.09], [4.36, 1.13, 9.09], [1.01, 6.43, 9.09], [5.37, 0.0, 10.75], [5.37, 3.78, 10.75], [3.54, 1.89, 10.69], [1.83, 5.67, 10.69], [3.62, 4.91, 10.71], [1.76, 2.66, 10.71], [1.76, 1.13, 10.71], [3.62, 6.44, 10.71], [2.69, 0.0, 12.24], [2.69, 3.78, 12.24], [0.9, 1.89, 12.24], [4.48, 5.67, 12.24], [0.9, 4.9, 12.24], [4.48, 2.66, 12.24], [4.48, 1.12, 12.24], [0.9, 6.44, 12.24], [5.37, 0.0, 13.79], [5.37, 3.78, 13.79], [3.58, 1.89, 13.79], [1.79, 5.67, 13.79], [3.58, 4.9, 13.79], [1.79, 2.66, 13.79], [1.79, 1.12, 13.79], [3.58, 6.44, 13.79], [2.69, 0.0, 15.34], [2.69, 3.78, 15.34], [0.9, 1.89, 15.34], [4.48, 5.67, 15.34], [0.9, 4.9, 15.34], [4.48, 2.66, 15.34], [4.48, 1.12, 15.34], [0.9, 6.44, 15.34], [5.37, 0.0, 16.89], [5.37, 3.78, 16.89], [3.58, 1.89, 16.89], [1.79, 5.67, 16.89], [3.58, 4.9, 16.89], [1.79, 2.66, 16.89], [1.79, 1.12, 16.89], [3.58, 6.44, 16.89], [2.69, 0.0, 18.44], [2.69, 3.78, 18.44], [0.9, 1.89, 18.44], [4.48, 5.67, 18.44], [0.9, 4.9, 18.44], [4.48, 2.66, 18.44], [4.48, 1.12, 18.44], [0.9, 6.44, 18.44], [0.01, 0.03, 19.97], [0.01, 3.76, 19.96], [3.57, 1.87, 20.03], [1.79, 5.69, 19.99], [3.55, 4.9, 19.95], [1.77, 2.65, 20.01], [1.78, 1.12, 20.04], [3.56, 6.43, 19.91], [2.64, 7.56, 21.68], [2.66, 3.74, 21.59], [0.9, 1.85, 21.62], [4.45, 5.71, 21.36], [0.85, 4.93, 21.49], [4.45, 2.62, 21.62], [4.5, 1.1, 21.57], [0.83, 6.45, 21.56], [5.09, 7.32, 22.99], [5.22, 4.04, 22.86], [3.78, 2.01, 23.34], [1.72, 5.55, 23.13], [3.41, 4.79, 23.2], [1.77, 2.71, 23.05], [2.09, 1.26, 23.31], [3.51, 6.24, 22.83], [1.96, 0.88, 42.86], [1.96, 4.37, 42.86], [1.22, 6.41, 42.19], [4.29, 2.63, 42.28], [3.59, 4.39, 41.91], [3.59, 0.87, 41.91], [3.39, 6.41, 41.89], [1.07, 2.63, 41.8], [5.3, 0.35, 40.94], [5.3, 4.91, 40.94], [2.7, 1.13, 40.24], [2.7, 4.13, 40.25], [3.87, 6.41, 39.62], [0.46, 2.63, 39.49], [1.03, 4.49, 39.28], [1.03, 0.76, 39.28], [1.59, 6.41, 39.16], [3.65, 2.63, 38.88], [4.83, 0.32, 38.14], [4.83, 4.94, 38.14], [2.12, 1.17, 37.64], [2.12, 4.09, 37.64], [0.94, 6.41, 36.85], [4.28, 2.63, 36.69], [3.72, 4.52, 36.52], [3.72, 0.74, 36.52], [3.16, 6.41, 36.35], [1.12, 2.63, 36.19], [5.32, 0.3, 35.4], [5.32, 4.95, 35.4], [2.63, 1.17, 34.89], [2.63, 4.08, 34.89], [3.81, 6.41, 34.1], [0.47, 2.63, 33.94], [1.03, 4.52, 33.77], [1.03, 0.74, 33.77], [1.59, 6.41, 33.6], [3.63, 2.63, 33.43], [4.8, 0.31, 32.64], [4.8, 4.95, 32.65], [2.12, 1.17, 32.13], [2.12, 4.09, 32.14], [0.94, 6.41, 31.35], [4.28, 2.63, 31.18], [3.72, 4.52, 31.02], [3.72, 0.74, 31.02], [3.16, 6.41, 30.85], [1.12, 2.63, 30.68], [5.32, 0.3, 29.89], [5.32, 4.95, 29.89], [2.64, 1.18, 29.36], [2.65, 4.12, 29.37], [3.8, 6.38, 28.6], [0.48, 2.62, 28.4], [1.04, 4.5, 28.24], [1.04, 0.74, 28.33], [1.56, 6.42, 28.15], [3.6, 2.71, 27.82], [4.8, 0.41, 27.25], [4.81, 4.88, 27.14], [2.18, 1.11, 26.56], [2.11, 4.08, 26.64], [0.98, 6.43, 25.94], [4.07, 2.76, 25.29], [3.94, 4.67, 25.28], [3.77, 0.56, 25.65], [3.16, 6.35, 25.53], [1.07, 2.58, 25.18], [5.27, 0.53, 24.61], [0.38, 4.85, 24.48]], "largest_force_eV_per_A": 0.035}, "run_times": ["structure search with the learned potential PET-MAD and D3 (158 atoms): 368 s on 16 vCPUs (Intel Xeon).", "r²SCAN+rVV10 potentials and edges of a bulk crystal in our DFT code (8 atoms): 4 s on 16 vCPUs (AMD EPYC).", "HSE06 band edges of a bulk crystal in our DFT code (8 atoms): 3 s on 16 vCPUs (AMD EPYC).", "r²SCAN+rVV10 potentials and edges of a bulk crystal in our DFT code (20 atoms): 6 s on 16 vCPUs (AMD EPYC).", "HSE06 band edges of a bulk crystal in our DFT code (20 atoms): 21 s on 60 vCPUs (AMD EPYC).", "r²SCAN+rVV10 relaxation of a slab in our DFT code, 2 runs (70 to 158 atoms): 231 to 1,581 s each on 16 vCPUs (Intel Xeon).", "r²SCAN+rVV10 single point of a slab in our DFT code, 2 runs (70 to 158 atoms): 217 to 747 s each on 16 vCPUs (Intel Xeon).", "r²SCAN+rVV10 relaxation of a slab in our DFT code (88 atoms): 72 s on 16 vCPUs (Intel Xeon).", "r²SCAN+rVV10 single point of a slab in our DFT code (88 atoms): 32 s on 16 vCPUs (Intel Xeon)."]}